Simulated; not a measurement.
{"series": "Pairs of a vacancy of N with a defect on a site of Ga in wurtzite GaN, at the charge +2", "what_changes": "the partner", "about": "These values are gathered from the members' own records, and the series may have further members that aren't given here. A pair of members is compared in the methods that have both. The methods disagree on it if two put it in opposite orders, each by more than any stated margin, and it's otherwise too close to tell if one is within that margin. Signs are counted likewise. A percentage is null where the mean size is within the margin. Agreement between methods doesn't show that they're right.", "quantities": [{"quantity": "the relaxation volume with the Fermi level tied to the conduction band's edge, in Å³", "methods_and_checks": ["Plane-wave PAW DFT, from supercells' stresses, with each method on its own lattice. Against measurements, and as a share of their mean size, HSE06 missed the volumes of 12 dopants in Si, Ge, GaAs and diamond by 20% on average, the pressure shifts of 16 levels in Si, Ge, GaAs and InP by 19%, and the traceless dipoles of 6 defects in Si and diamond by 26%, with every clear sign right. Most of those levels' shifts are largely the band's own. No other host was checked, and so no oxide or nitride."], "members": [{"member": "Be on a site of Ga", "HSE06": 15.6, "DD-r²SCAN": 15.2, "r²SCAN": 14.9}, {"member": "Ca on a site of Ga", "HSE06": 27.2, "DD-r²SCAN": 26.4, "r²SCAN": 26.2}, {"member": "Cd on a site of Ga", "HSE06": 27.5, "DD-r²SCAN": 26.7, "r²SCAN": 26.3}, {"member": "Ge on a site of Ga", "note": "In the search this pair lay above its separated parts at every Fermi level, so it isn't bound, and would last only while they can't move.", "HSE06": 13.7, "DD-r²SCAN": 13.3, "r²SCAN": 13.2}, {"member": "In on a site of Ga", "HSE06": 23.0, "DD-r²SCAN": 22.4, "r²SCAN": 22.1}, {"member": "Mg on a site of Ga", "HSE06": 24.6, "DD-r²SCAN": 24.0, "r²SCAN": 23.8}, {"member": "Sn on a site of Ga", "HSE06": 19.2, "DD-r²SCAN": 18.8, "r²SCAN": 18.7}, {"member": "Zn on a site of Ga", "HSE06": 23.3, "DD-r²SCAN": 22.6, "r²SCAN": 22.2}], "agreement": {"margin": 0.7, "all methods": {"on_each_member's_sign": {"agree": 8, "disagree": 0}, "on_each_pair's_order": {"agree": 26, "disagree": 0, "too_close_to_tell": 2}}, "DD-r²SCAN against HSE06": {"on_each_member's_sign": {"agree": 8, "disagree": 0}, "on_each_pair's_order": {"agree": 26, "disagree": 0, "too_close_to_tell": 2}, "mean_difference": -0.588, "mean_absolute_difference_as_percent_of_the_mean_size": 2.7, "mean_absolute_difference_in_changes_between_members_as_percent_of_their_mean_size": 3.3}, "r²SCAN against HSE06": {"on_each_member's_sign": {"agree": 8, "disagree": 0}, "on_each_pair's_order": {"agree": 26, "disagree": 0, "too_close_to_tell": 2}, "mean_difference": -0.837, "mean_absolute_difference_as_percent_of_the_mean_size": 3.8, "mean_absolute_difference_in_changes_between_members_as_percent_of_their_mean_size": 5.2}}}]}